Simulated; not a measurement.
{"series": "Defects on a site of Si in SiGe ordered as zinc blende, at the charge -2", "what_changes": "the guest", "about": "These values are gathered from the members' own records, and the series may have further members that aren't given here. A pair of members is compared in the methods that have both. The methods disagree on it if two put it in opposite orders, each by more than any stated margin, and it's otherwise too close to tell if one is within that margin. Signs are counted likewise. A percentage is null where the mean size is within the margin. Agreement between methods doesn't show that they're right.", "quantities": [{"quantity": "the relaxation volume with the Fermi level tied to the valence band's edge, in Å³", "methods_and_checks": ["Plane-wave PAW DFT, from supercells' stresses, with each method on its own lattice. Against measurements, and as a share of their mean size, HSE06 missed the volumes of 12 dopants in Si, Ge, GaAs and diamond by 20% on average, the pressure shifts of 16 levels in Si, Ge, GaAs and InP by 19%, and the traceless dipoles of 6 defects in Si and diamond by 26%, with every clear sign right. Most of those levels' shifts are largely the band's own. No other host was checked, and so no oxide or nitride."], "members": [{"member": "Cd on a site of Si", "HSE06": 12.1, "DD-r²SCAN": 11.7, "r²SCAN": 11.6}, {"member": "Co on a site of Si", "HSE06": 2.4, "DD-r²SCAN": 0.8, "r²SCAN": -0.6}, {"member": "Cu on a site of Si", "HSE06": -0.2, "DD-r²SCAN": -0.9, "r²SCAN": -1.1}, {"member": "Fe on a site of Si", "HSE06": 5.4, "DD-r²SCAN": 3.9, "r²SCAN": 2.7}, {"member": "Hg on a site of Si", "HSE06": 11.6, "DD-r²SCAN": 11.3, "r²SCAN": 11.3}, {"member": "Mn on a site of Si", "HSE06": 8.8, "DD-r²SCAN": 7.8, "r²SCAN": 6.9}, {"member": "Zn on a site of Si", "HSE06": 3.8, "DD-r²SCAN": 3.0, "r²SCAN": 2.7}], "agreement": {"margin": 0.7, "all methods": {"on_each_member's_sign": {"agree": 5, "disagree": 0, "too_close_to_tell": 2}, "on_each_pair's_order": {"agree": 18, "disagree": 0, "too_close_to_tell": 3}}, "DD-r²SCAN against HSE06": {"on_each_member's_sign": {"agree": 6, "disagree": 0, "too_close_to_tell": 1}, "on_each_pair's_order": {"agree": 20, "disagree": 0, "too_close_to_tell": 1}, "mean_difference": -0.9, "mean_absolute_difference_as_percent_of_the_mean_size": 14.2, "mean_absolute_difference_in_changes_between_members_as_percent_of_their_mean_size": 10.6}, "r²SCAN against HSE06": {"on_each_member's_sign": {"agree": 5, "disagree": 0, "too_close_to_tell": 2}, "on_each_pair's_order": {"agree": 18, "disagree": 0, "too_close_to_tell": 3}, "mean_difference": -1.49, "mean_absolute_difference_as_percent_of_the_mean_size": 23.5, "mean_absolute_difference_in_changes_between_members_as_percent_of_their_mean_size": 22.4}}}]}